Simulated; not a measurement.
{"formula": "YWGe3", "space_group": "P6_3/mmc", "property": "core-level binding energy in X-ray photoemission", "of": {"line": "W 4f7/2"}, "method": {"name": "HSE06 without the valence electrons' spin–orbit coupling, with a core electron lifted to the Fermi level on one atom in a supercell of 40 atoms, and the valence electrons relaxed (ΔSCF)", "program": "dft", "known_error": "In our tests without moments, this calculation in HSE06 put 15 measured lines of elements past Ti too low by 0.4 to 2.8 eV, so only differences between one element's crystals should be set against measurements."}, "notes": ["The energies are the calculation's own, with no measured line to set their scale. In the supercell, the DFT code's search for a lower state of the electrons was off. Satellites, vibrations and surfaces are left out."], "values": {"binding_energy_from_the_fermi_level_eV": 31.24, "counted_from": "the Fermi level"}, "structure": {"cell": {"a": 6.229, "c": 5.626}, "sites": [["Y", "2c", "1/3", "2/3", 0.25], ["W", "2a", 0, 0, 0], ["Ge", "6h", 0.7997, 0.5994, 0.25]], "relaxed_in": "r²SCAN", "starting_structure": "a guess, made by putting other elements into a known structure and scaling its cell"}, "ground_state": {"method": "r²SCAN", "program": "dft", "energy_above_hull_meV_per_atom": 181, "magnetic_order": "none"}, "notes_on_the_results": {"notes": ["The same calculation in plain r²SCAN gives 31.87 eV. Part of that difference is the core's own, and alike in all of the element's crystals."]}, "run_times": {"this_property": ["HSE06 single point (10 atoms, 128 k-points): 54 s on 16 vCPUs (Intel Xeon).", "HSE06 ΔSCF core-level binding energy from a ground state and a spin-polarised core-hole run (40 atoms, 32 k-points): 43 min on 32 vCPUs (Intel Xeon).", "r²SCAN single point (10 atoms, 128 k-points): 11 s on 4 vCPUs (Intel Xeon).", "r²SCAN ΔSCF core-level binding energy from a ground state and a spin-polarised core-hole run (40 atoms, 32 k-points): 3.2 min on 16 vCPUs (Intel Xeon).", "Together these used 24 vCPU-hours."]}}